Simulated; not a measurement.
{"formula": "MoO(AsF6)F3", "space_group": "P2_1/c", "property": "effective masses", "method": {"name": "r²SCAN+rVV10 without spin–orbit coupling or phonons, as the bare bands' conductivity masses, averaged over each edge's carriers at 300 K", "program": "The DFT code and BoltzTraP2 26.3.1"}, "notes": ["A carrier's mass is the harmonic mean over directions.", "The distance to the next band is the least at one k-point, among the states within 0.1 eV of the edge.", "A density-of-states mass gives the effective density of states at 300 K, and can lie under the conductivity mass where a band isn't parabolic.", "Values are capped at 50 mₑ. A heavier mass is only rough, and the interpolation's noise can make it far too light.", "Coordinates of k are in the reciprocal axes of the conventional cell.", "The remaining notes are on the crystal's structure and ground state.", "In a wide-gap oxide of Ti, V, Nb, Ta, Mo or W, the gap in r²SCAN+rVV10 is typically 0 to 15% below the measured edge of absorption, by our tests."], "caution": "Some of these results are doubtful; see the notes after them.", "structure": {"cell": {"a": 7.089, "b": 9.907, "c": 11.312, "beta": 126.25}, "sites": [["Mo", "4e", 0.0223, 0.1849, 0.1647], ["As", "4e", 0.3931, 0.0102, 0.6897], ["O", "4e", 0.2434, 0.746, 0.4196], ["F", "4e", 0.0133, 0.5134, 0.2979], ["F", "4e", 0.0325, 0.142, 0.0118], ["F", "4e", 0.173, 0.2507, 0.3496], ["F", "4e", 0.1683, 0.1391, 0.6498], ["F", "4e", 0.1918, 0.6111, 0.1505], ["F", "4e", 0.2826, 0.0179, 0.5089], ["F", "4e", 0.4039, 0.115, 0.2793], ["F", "4e", 0.4182, 0.6385, 0.7718], ["F", "4e", 0.4917, 0.0088, 0.8691]], "relaxed_in": "r²SCAN+rVV10", "starting_structure": "a guess, made by putting other elements into another crystal's structure, and relaxing or resizing it with learned potentials"}, "values": {"electron_mass_mₑ": 40, "electron_masses_by_direction_mₑ": {"along c": 24, "along b": 31, "normal to the bc plane": "over 50"}, "electron_density_of_states_mass_mₑ": 20, "effective_density_of_conduction_states_at_300_K_per_cm3": 2.2e+21, "conduction_bottom_at": "zone-boundary point k = (0.5, 0, 0)", "distance_to_the_next_conduction_band_eV": 0.0, "hole_mass_mₑ": "over 50", "hole_masses_by_direction_mₑ": {"at 3° from c": "over 50", "along b": "over 50", "at 3° from the normal to the bc plane": "over 50"}, "hole_density_of_states_mass_mₑ": 34, "effective_density_of_valence_states_at_300_K_per_cm3": 5.1e+21, "valence_top_at": "zone-boundary point k = (0.5, 0, 0)", "distance_to_the_next_valence_band_eV": 0.0}, "ground_state": {"method": "r²SCAN+rVV10", "program": "dft", "energy_above_hull_meV_per_atom": 0, "magnetic_order": "none"}, "notes_on_the_results": {"notes": ["Electrons, whose edge lies at the zone-boundary point k = (0.5, 0, 0): 23.8 mₑ along c, 30.7 along b and over 1100 normal to the bc plane, with a harmonic mean of 39.7. Their density-of-states mass, with all bands and valleys, is 19.7 mₑ. At the edge's own wavevector, the next band lies 0.07 eV higher. Among the states within 0.1 eV of the edge, that vertical distance falls to zero.", "Holes, whose edge lies at the zone-boundary point k = (0.5, 0, 0): 220 mₑ at 3° from c, 310 along b and 650 at 3° from the normal to the bc plane, with a harmonic mean of 320. Their density-of-states mass, with all bands and valleys, is 34.4 mₑ. At the edge's own wavevector, the next band lies 0.03 eV lower. Among the states within 0.1 eV of the edge, that vertical distance falls to zero."], "on_the_method": {"known_error": "We have no test on bands as narrow as its electrons' and holes', whose masses depend strongly on the functional, and whose real carriers often hop as small polarons."}}, "run_times": {"this_property": ["r²SCAN+rVV10 single point with band energies, 5 runs (48 atoms, 16 k-points): from 12 s (bands at 1 k-point) to 2.6 min (bands at 320 k-points) on 16 vCPUs (AMD EPYC), summing to 6.3 min.", "BoltzTraP2, band interpolation and Boltzmann transport (48 atoms, 12 bands, 104 irreducible k-points): 6 s on 4 vCPUs (AMD EPYC).", "Together these used 1.7 vCPU-hours."]}}